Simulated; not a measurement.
{"film": "amorphous In–Sn–Zn oxide (In:Sn:Zn = 4:1:1)", "defect": "one H in an oxygen vacancy", "series": "Single H atoms in oxygen vacancies in amorphous In–Sn–Zn oxide (In:Sn:Zn = 4:1:1), from site to site", "method": "Plane-wave PAW DFT in our DFT code, at the one k-point (¼, ¼, ¼) and at the film's own fixed lattice. r²SCAN found the structures, with the middle of a smooth cutoff at 330 eV in the searches and then at 540 eV. HSE06, DD-PBE0 and HISS are single points at those structures, at 510 eV. DD-PBE0 has 1/ε∞ = 0.248 of exact exchange, by the film's calculated ε∞, and HISS is a double range-separated hybrid. An even number of electrons was relaxed without spin, and then tested for a lower magnetic state in r²SCAN, but in the hybrids only at saddles with a narrow gap. \"HSE06, relaxed\" is no single point, but has each structure converged again in HSE06. At each charge DFT relaxed starting structures about the site, and for a full shell that stayed there a learned potential proposed more. The lowest form at the site was taken, which needn't be the lowest in the cell. Where hops were searched, it then settled, step by step, into any lower minimum that it reaches with its electrons kept, either over less than 0.2 eV or, if that minimum is no hop away, by a way no higher than its lowest hop. Values are for the settled form unless they say otherwise. Only forms with the H on metal were searched, and a hydroxyl beside trapped electrons may lie lower, as one did by 1.1 eV in r²SCAN in a cell of amorphous SnO₂. Further electrons count as the defect's if a metal within 4.2 Å of the H has a good share of them, so their trap may be a new bond beside it. Some starts at −1 moved metals, an O or the H by 1 to 3 Å to make room for one, and how fast such a form arises is unknown. The learned potential followed up only the first round of those starts, and only where that gave a new or lower form. A hop moves an O or H by over 1.5 Å to another site, or changes what an H is bonded to. It keeps any trapped electrons at every minimum and saddle on its way, and in r²SCAN has a barrier back of at least 0.15 eV. Its barrier is r²SCAN's highest saddle over the start, with no zero-point energy or correction for images. Where it has several, those within 0.1 eV of that one were tested too, and some lower ones, as where its prefactor is large. Its rate adds the waiting time over any of them that lengthens the wait by a quarter or more in some method. An untested one may still be the slowest. A rate is along that one way, and counts no time in any minimum but the start. A hop's end may fall further. A single hop may be undone, so these aren't the activation energies of diffusion. Climbing-image nudged elastic bands (NEBs) ran towards the likeliest neighbouring minima. A saddle was sought at each hump, and any that converged was relaxed down both sides, until saddles, or NEBs with no hump, joined the two ends, or a few rounds had run. The lowest hops found are given, with each sort of end in turn. Rates are from harmonic transition-state theory with quantum modes and no thermal expansion, times Skodje and Truhlar's tunnelling factor for a parabolic barrier. A prefactor is one saddle's rate divided by exp(−barrier/kT), so it includes the zero-point energy, which the barrier leaves out. Every method's rate has r²SCAN's prefactor, in which any other mode within 15 cm⁻¹ of zero counts as 15. The modes are the whole cell's, at the lower cutoff. Structures and charges are r²SCAN's. A metal counts as bonded to O and to H within 2.65 and 2.45 Å for In, 2.6 and 2.35 Å for Sn and 2.5 and 2.25 Å for Zn. A bond to O is broken or made if it passes that by 0.15 Å on both sides. Coordinates are in Å from the O, the vacant site, the H or the middle of two H.", "film's_making": "The film is modelled by 6 cubic and periodic cells of 150 atoms, with no surface and no hydrogen of their own. They're fully oxidised (In at +3, Sn at +4, Zn at +2), so no cation dopes them, and they have no carriers. A learned potential cooled each from a melt, at 30 K/ps from 1,900 to 700 K, at no pressure. Its cations began mixed at random, and cells so small can't show whether they would separate. r²SCAN relaxed the cells to zero pressure, though a cube keeps a shear stress, mostly of 1 to 2 GPa, and aged them: it put a vacancy (neutral, and +2) or a proton at each O, or a hydride beside each metal atom, relaxed, undid that and relaxed again, and kept forms that were over 0.04 eV lower with no O–O or metal–metal bond. A wider search can still find lower ones. A sputtered or ALD film isn't made so, and its structure may differ.", "known_errors": "A random sample of defects was repeated, across some tens of amorphous oxides of In or Sn with various other cations. At the same structures, 55 r²SCAN barriers differed in VASP by 0.04 eV (root mean square; 5% of their mean). Against the RPA at the same structures, 227 barriers differed by 14% of their mean in r²SCAN, 8% in HSE06, 7% in DD-PBE0 and 18% in HISS (root mean squares). On average r²SCAN's were 7% lower, and HISS's 7% higher. The following tests are of the same methods in amorphous In–Ga–Zn oxides, and not in this film. At 34 sites r²SCAN's search was repeated with twice the effort and another seed. Of their 50 lowest barriers, 37 stayed within 0.05 eV. The rest moved by a median of 24%, and three several-fold, mostly as the defect began in another form. At the full cutoff and with opposite finite differences, 12 hops' r²SCAN prefactors moved by 0.08 of a decade (root mean square; 20%), but the harmonic approximation itself wasn't tested. Converged again in cells eight times as large, in r²SCAN at the lower cutoff, 61 barriers moved by 0.10 eV (root mean square; 12% of their mean), and most where the defect rearranges the film widely. Nine more had saddles whose filled level lay over r²SCAN's conduction edge or within 0.3 eV of it, and at least four of those ionised. Even with their electrons kept at the defect, the nine fell by 25% on average (17% in HSE06 at those structures), and two by over 75%.", "lab_check": "Nothing that this method gives for defects in this film has been checked against measurements. Against six measured amorphous oxides with Sn or Mg, HSE06's gaps were on average 31% too narrow, and HISS's and DD-PBE0's 12 and 15% off (root mean squares). What follows is of the same method in oxides of In, Ga and Zn alone. We found no measured barrier or rate that is known to be this defect's, so these values are unchecked. Models of films' anneals and transistors' drift that were built on like calculations have missed their tests against measurements.", "cell": {"atoms": "In40 Sn10 Zn10 O90", "side_Å": 12.47, "film's_density_g/cm³": 6.72}, "site": "cell 6, site 130 (Sn2Zn2), an O that was chosen at random, apart from its cell's others", "charges": [{"charge": "+1", "start": {"vacant_O_site_in_the_perfect_film": {"its_metals_(and_how_many_O_each_has)": "Sn at 2.01 Å (6 O), Zn at 2.10 Å (5 O), Sn at 2.14 Å (6 O), Zn at 2.27 Å (5 O)", "Bader_charge_e": -1.3, "electron's_potential_energy_over_the_mean_at_O_eV": -0.01}, "hydrogen_is": "H on metal", "hydrogen": [{"nearest_O_Å": 2.5, "its_metals": "Zn at 1.76 Å (4 O), Sn at 1.81 Å (5 O)", "Bader_charge_e": -0.43}]}, "search": "55 relaxations at neighbouring places, 21 NEBs and 26 saddles", "ionising": "It can give electrons to the conduction band, as it becomes a hydroxyl. In r²SCAN the lowest such way found has its top 1.31 eV over the start. That is only an upper bound, and has no rate, since the band lies well over its true edge at this k-point.", "hops": [{"hop": "from H on metal to a hydroxyl", "saddles_on_the_way": 1, "H_moves_Å": [1.74], "film's_change": {"furthest_move": "O by 0.36 Å"}, "saddle": {"its_unstable_mode_moves_most": "H", "hydrogen": [{"nearest_O_Å": 1.468, "its_metals": "Sn at 2.02 Å (5 O), Zn at 2.15 Å (4 O)", "Bader_charge_e": -0.03}], "atoms_within_3.5_Å_of_the_moving_H_xyz": "H 0.00 0.00 0.00; O 0.13 -1.36 0.54; Sn 0.76 1.15 -1.47; Zn -1.81 1.14 0.20; O -0.21 -0.49 -2.47; O -1.02 0.97 2.16; O 2.44 -0.36 -0.77; In -0.84 -2.41 -1.07; In -0.37 -1.09 2.57; Zn 2.80 0.86 0.82; O 2.00 2.34 -0.36; In 2.15 -2.37 0.11; O -2.63 1.25 -1.58; O 1.78 1.59 2.37; Sn 0.20 2.78 1.94", "imaginary_wavenumber_cm⁻¹": 1275}, "end": {"hydrogen_is": "a hydroxyl", "hydrogen": [{"nearest_O_Å": 0.978, "next_O_Å": 2.25, "between_those_O_Å": 2.83, "nearest_O's_metals": "In at 2.15 Å (5 O), In at 2.23 Å (6 O), In at 2.37 Å (6 O)", "Bader_charge_e": 0.56}], "trapped_electrons": {"of_the_highest_filled_level": "Sn with 5 O has 20% (and gains 0.91 e), Zn with 4 O has 7% (and gains 0.12 e)", "closest_of_those_metals": "Sn–Zn at 3.06 Å, against 3.61 in the perfect film"}}, "end_over_the_start_eV": {"r²SCAN": -0.12, "HSE06": -0.16, "DD-PBE0": -0.15, "HISS": 0.11, "HSE06, relaxed": -0.16}, "barrier_eV": {"r²SCAN": 0.81, "HSE06": 0.87, "DD-PBE0": 0.88, "HISS": 1.15, "HSE06, relaxed": 0.88}, "barrier's_range_across_methods": {"eV": 0.34, "percent_of_their_mean": 37}, "zero-point_change_eV": -0.11, "rates": {"100 °C": {"prefactor_THz": 1500.0, "log10_of_the_rate_per_second": {"r²SCAN": 4.2, "HSE06": 3.4, "DD-PBE0": 3.3, "HISS": -0.4, "HSE06, relaxed": 3.3}, "range_in_decades": 4.6, "H's_rate_over_D's": 4.4}, "250 °C": {"prefactor_THz": 390.0, "log10_of_the_rate_per_second": {"r²SCAN": 6.8, "HSE06": 6.2, "DD-PBE0": 6.1, "HISS": 3.5, "HSE06, relaxed": 6.1}, "range_in_decades": 3.3, "H's_rate_over_D's": 2.3}, "400 °C": {"prefactor_THz": 240.0, "log10_of_the_rate_per_second": {"r²SCAN": 8.3, "HSE06": 7.8, "DD-PBE0": 7.8, "HISS": 5.8, "HSE06, relaxed": 7.8}, "range_in_decades": 2.5, "H's_rate_over_D's": 1.9}}}, {"hop": "from H on metal to a hydroxyl", "saddles_on_the_way": 2, "H_moves_Å": [2.51], "film's_change": {"furthest_move": "O by 0.79 Å", "move_over_0.5_Å": "2 O and 1 Zn", "bonds_broken": "2 Sn–O and 1 Zn–O", "bonds_made": "1 In–O, 1 Sn–O and 2 Zn–O"}, "saddle": {"its_unstable_mode_moves_most": "H", "hydrogen": [{"nearest_O_Å": 1.59, "its_metals": "Sn at 1.79 Å (4 O)", "Bader_charge_e": 0.04}], "atoms_within_3.5_Å_of_the_moving_H_xyz": "H 0.00 0.00 0.00; O 1.48 -0.55 -0.22; Sn -0.35 1.36 -1.11; O -0.78 -1.66 1.11; Zn 1.72 0.83 1.24; O -1.41 -0.51 -2.04; O 1.26 2.29 -0.15; In 1.13 -2.51 0.64; O 0.84 0.98 -2.75; In -1.86 -2.37 -0.53; O 0.65 1.60 2.71; In 2.57 -0.24 -2.02; O -2.17 0.94 2.42; O 0.01 -3.24 -1.13; Zn -3.36 0.49 0.61; In -1.46 -1.10 2.96", "imaginary_wavenumber_cm⁻¹": 1128}, "end": {"hydrogen_is": "a hydroxyl", "hydrogen": [{"nearest_O_Å": 0.973, "next_O_Å": 2.23, "between_those_O_Å": 2.79, "nearest_O's_metals": "Zn at 2.13 Å (4 O), In at 2.21 Å (5 O), In at 2.29 Å (6 O)", "Bader_charge_e": 0.56}], "trapped_electrons": {"of_the_highest_filled_level": "Sn with 4 O has 27% (and gains 1.03 e)"}}, "end_over_the_start_eV": {"r²SCAN": 0.04, "HSE06": 0.06, "DD-PBE0": 0.06, "HISS": 0.37, "HSE06, relaxed": 0.07}, "barrier_eV": {"r²SCAN": 1.47, "HSE06": 1.6, "DD-PBE0": 1.6, "HISS": 1.9, "HSE06, relaxed": 1.6}, "barrier's_range_across_methods": {"eV": 0.43, "percent_of_their_mean": 27}, "zero-point_change_eV": -0.11, "rates": {"100 °C": {"prefactor_THz": 2500.0, "log10_of_the_rate_per_second": {"r²SCAN": -4.4, "HSE06": -6.2, "DD-PBE0": -6.2, "HISS": -10.3, "HSE06, relaxed": -6.2}, "range_in_decades": 5.9, "H's_rate_over_D's": 3.1}, "250 °C": {"prefactor_THz": 920.0, "log10_of_the_rate_per_second": {"r²SCAN": 0.8, "HSE06": -0.4, "DD-PBE0": -0.4, "HISS": -3.4, "HSE06, relaxed": -0.4}, "range_in_decades": 4.2, "H's_rate_over_D's": 2.0}, "400 °C": {"prefactor_THz": 620.0, "log10_of_the_rate_per_second": {"r²SCAN": 3.8, "HSE06": 2.8, "DD-PBE0": 2.8, "HISS": 0.5, "HSE06, relaxed": 2.8}, "range_in_decades": 3.3, "H's_rate_over_D's": 1.7}}}, {"hop": "from H on metal to a hydroxyl", "saddles_on_the_way": 2, "H_moves_Å": [2.51], "film's_change": {"furthest_move": "Zn by 0.74 Å", "move_over_0.5_Å": "1 Zn and 1 O", "bonds_broken": "1 Sn–O and 2 Zn–O", "bonds_made": "1 Sn–O and 1 Zn–O"}, "saddle": {"its_unstable_mode_moves_most": "H", "hydrogen": [{"nearest_O_Å": 1.397, "next_O_Å": 2.3, "between_those_O_Å": 2.88, "nearest_O's_metals": "Zn at 2.03 Å (4 O), In at 2.12 Å (5 O), In at 2.33 Å (6 O), Zn at 2.45 Å (6 O)", "its_metals": "Zn at 1.92 Å (4 O), Sn at 1.94 Å (5 O)", "Bader_charge_e": 0.02}], "atoms_within_3.5_Å_of_the_moving_H_xyz": "H 0.00 0.00 0.00; O -1.32 0.02 -0.46; Zn -1.06 -0.84 1.36; Sn 1.89 -0.01 -0.42; O 0.91 1.62 -1.35; Zn -0.58 2.33 -0.06; O 0.91 -1.82 -1.41; In -1.14 -1.52 -1.90; O -0.22 2.27 1.90; O 0.10 -0.26 3.11; O -1.51 -2.71 1.02; O -2.39 0.23 2.29; O 3.23 1.11 0.66", "imaginary_wavenumber_cm⁻¹": 1364}, "end": {"hydrogen_is": "a hydroxyl", "hydrogen": [{"nearest_O_Å": 0.998, "next_O_Å": 1.69, "between_those_O_Å": 2.68, "nearest_O's_metals": "Zn at 2.06 Å (4 O), In at 2.16 Å (5 O), In at 2.32 Å (6 O)", "Bader_charge_e": 0.6}], "trapped_electrons": {"of_the_highest_filled_level": "Sn with 5 O has 25% (and gains 0.93 e)"}}, "end_over_the_start_eV": {"r²SCAN": 0.12, "HSE06": 0.17, "DD-PBE0": 0.18, "HISS": 0.56, "HSE06, relaxed": 0.16}, "barrier_eV": {"r²SCAN": 1.5, "HSE06": 1.64, "DD-PBE0": 1.65, "HISS": 2.02, "HSE06, relaxed": 1.64}, "barrier's_range_across_methods": {"eV": 0.51, "percent_of_their_mean": 30}, "zero-point_change_eV": -0.13, "rates": {"100 °C": {"prefactor_THz": 17000.0, "log10_of_the_rate_per_second": {"r²SCAN": -4.1, "HSE06": -5.9, "DD-PBE0": -6.0, "HISS": -11.0, "HSE06, relaxed": -5.9}, "range_in_decades": 6.9, "H's_rate_over_D's": 5.1}, "250 °C": {"prefactor_THz": 3500.0, "log10_of_the_rate_per_second": {"r²SCAN": 1.1, "HSE06": -0.3, "DD-PBE0": -0.3, "HISS": -3.9, "HSE06, relaxed": -0.3}, "range_in_decades": 4.9, "H's_rate_over_D's": 2.4}, "400 °C": {"prefactor_THz": 2000.0, "log10_of_the_rate_per_second": {"r²SCAN": 4.0, "HSE06": 3.0, "DD-PBE0": 3.0, "HISS": 0.2, "HSE06, relaxed": 3.0}, "range_in_decades": 3.8, "H's_rate_over_D's": 1.9}}, "notes": ["Its prefactor is unusually large, as the modes are much softer at the saddle. The harmonic rate may be too high, or another of its saddles may limit it."]}]}], "note_on_the_runs": "A run of rough relaxations has up to four, with the time of all and the steps of the longest.", "run_times": ["rough r²SCAN relaxations of a search, in our DFT code, 18 runs (150 atoms): 349 to 1,502 s each on 4 vCPUs (AMD EPYC, AMD EPYC 9755, Intel Xeon).", "rough r²SCAN bands, with their saddles and descents, in our DFT code, 21 runs (150 atoms): 354 to 3,348 s each on 4 vCPUs (AMD EPYC, AMD EPYC 9755, Intel Xeon).", "r²SCAN saddle search and single point, in our DFT code, 4 runs (150 atoms): 180 to 236 s each on 8 vCPUs (AMD EPYC, AMD EPYC 9755).", "single points in HSE06, DD-PBE0, HISS, with the search for lower states, in our DFT code, 6 runs (150 atoms): 37 to 90 s each on one H100.", "HSE06 saddle search and single point, in our DFT code, 3 runs (150 atoms): 28 to 37 s each on one H100.", "r²SCAN relaxation and single point, in our DFT code, 3 runs (150 atoms): 210 to 294 s each on 8 vCPUs (AMD EPYC 9755, Intel Xeon).", "HSE06 relaxation and single point, in our DFT code, 3 runs (150 atoms): 23 to 32 s each on one H100.", "the whole cell's rough r²SCAN force constants, by finite differences, in our DFT code, 4 runs (150 atoms): 147 to 181 s each on one H100."]}